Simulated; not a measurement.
{"series": "Wet etching by HF with acetic acid, with 3 further water molecules: SiF₃ bound to N", "what_changes": "the group that leaves", "about": "These values are gathered from the members' own records, and the series may have further members that aren't given here. A pair of members is compared in the methods that have both. The methods disagree on it if two put it in opposite orders, each by more than any stated margin, and it's otherwise too close to tell if one is within that margin. Signs are counted likewise. A percentage is null where the mean size is within the margin. Agreement between methods doesn't show that they're right.", "quantities": [{"quantity": "the free-energy barrier at 25 °C, in kJ/mol, as the largest rise from the separate reactants, their complex or an intermediate", "methods_and_checks": ["Each cluster is a free molecule, whose name gives the bond that breaks after a dash, or as atoms 1 and 2 of its SMILES, and one step's rate isn't a film's etch rate. The functionals' values are def2-TZVPD single points by PySCF 2.15.1, in SMD water unless another continuum is named, on B3LYP-D4's structures, which a learned potential proposed, and with B3LYP-D4's vibrations. Any CCSD(T) is Psi4 1.11's DLPNO, with MP2's correction to the basis limit and ωB97M-V's solvation. The separate reactants are the cluster alone, and the etchant with its waters, each at 1 mol/L but for water, which is pure. Every method's barrier is along the path whose top is the lowest found by ωB97M-V, though it may start from a minimum beside that path, and every method's highest free energy is on that same path, which needn't be the lowest by the other methods. These calculations missed their check against measurements. ωB97M-V's barriers are 13 kJ/mol (17%) off on average for molecules in water, and order 49 of 53 clearly different pairs rightly, but its differences are about as far off as the measured ones are large. Against films' etch rates it's 27 kJ/mol (30%) off for Si, Ge and their compounds, and 44 (54%) too low for metals' oxides. It orders only 24 of 35 clear pairs of films rightly, and wrongly makes nitride faster than silica in dilute HF, and Ge slower than Si in H₂O₂.", "The etchant's parts start together, and the cost of bringing them together from a dilute bath is left out."], "members": [{"member": "SiF₃–NHSiH₃", "note": "Associative. Its zero leaves out the coming together of C₂H₄O₂ and HF from a dilute bath, whose free energy is +5 kJ/mol by ωB97M-V at 1 mol/L, from three waters round each.", "ωB97M-V": 42.8, "PBE0-D3(BJ)": 39.5, "r²SCAN-D4": 36.9, "LC-ωPBE-D3(BJ)": 45.0, "ωB97M-V in C-PCM": 47.1}, {"member": "SiF₃–N(SiH₃)₂", "note": "Associative. Its zero leaves out the coming together of C₂H₄O₂ and HF from a dilute bath, whose free energy is +5 kJ/mol by ωB97M-V at 1 mol/L, from three waters round each. Its record lists a doubt.", "ωB97M-V": 30.5, "PBE0-D3(BJ)": 34.1, "r²SCAN-D4": 26.4, "LC-ωPBE-D3(BJ)": 30.0, "ωB97M-V in C-PCM": 40.1}], "agreement": {"margin": 4.0, "all methods": {"on_each_member's_sign": {"agree": 2, "disagree": 0}, "on_each_pair's_order": {"agree": 1, "disagree": 0}}, "PBE0-D3(BJ) against ωB97M-V": {"on_each_member's_sign": {"agree": 2, "disagree": 0}, "on_each_pair's_order": {"agree": 1, "disagree": 0}, "mean_difference": 0.15, "mean_absolute_difference_as_percent_of_the_mean_size": 9.4, "mean_absolute_difference_in_changes_between_members_as_percent_of_their_mean_size": 56.1}, "r²SCAN-D4 against ωB97M-V": {"on_each_member's_sign": {"agree": 2, "disagree": 0}, "on_each_pair's_order": {"agree": 1, "disagree": 0}, "mean_difference": -5.0, "mean_absolute_difference_as_percent_of_the_mean_size": 13.6, "mean_absolute_difference_in_changes_between_members_as_percent_of_their_mean_size": 14.6}, "LC-ωPBE-D3(BJ) against ωB97M-V": {"on_each_member's_sign": {"agree": 2, "disagree": 0}, "on_each_pair's_order": {"agree": 1, "disagree": 0}, "mean_difference": 0.85, "mean_absolute_difference_as_percent_of_the_mean_size": 3.7, "mean_absolute_difference_in_changes_between_members_as_percent_of_their_mean_size": 22.0}, "ωB97M-V in C-PCM against ωB97M-V": {"on_each_member's_sign": {"agree": 2, "disagree": 0}, "on_each_pair's_order": {"agree": 1, "disagree": 0}, "mean_difference": 6.95, "mean_absolute_difference_as_percent_of_the_mean_size": 19.0, "mean_absolute_difference_in_changes_between_members_as_percent_of_their_mean_size": 43.1}}}, {"quantity": "the path's highest free energy above the separate reactants at 25 °C, in kJ/mol", "methods_and_checks": ["Each cluster is a free molecule, whose name gives the bond that breaks after a dash, or as atoms 1 and 2 of its SMILES, and one step's rate isn't a film's etch rate. The functionals' values are def2-TZVPD single points by PySCF 2.15.1, in SMD water unless another continuum is named, on B3LYP-D4's structures, which a learned potential proposed, and with B3LYP-D4's vibrations. Any CCSD(T) is Psi4 1.11's DLPNO, with MP2's correction to the basis limit and ωB97M-V's solvation. The separate reactants are the cluster alone, and the etchant with its waters, each at 1 mol/L but for water, which is pure. Every method's barrier is along the path whose top is the lowest found by ωB97M-V, though it may start from a minimum beside that path, and every method's highest free energy is on that same path, which needn't be the lowest by the other methods. These calculations missed their check against measurements. ωB97M-V's barriers are 13 kJ/mol (17%) off on average for molecules in water, and order 49 of 53 clearly different pairs rightly, but its differences are about as far off as the measured ones are large. Against films' etch rates it's 27 kJ/mol (30%) off for Si, Ge and their compounds, and 44 (54%) too low for metals' oxides. It orders only 24 of 35 clear pairs of films rightly, and wrongly makes nitride faster than silica in dilute HF, and Ge slower than Si in H₂O₂.", "The etchant's parts start together, and the cost of bringing them together from a dilute bath is left out."], "members": [{"member": "SiF₃–NHSiH₃", "ωB97M-V": 30.8, "PBE0-D3(BJ)": 34.3, "r²SCAN-D4": 25.4, "LC-ωPBE-D3(BJ)": 33.0, "ωB97M-V in C-PCM": 47.1}, {"member": "SiF₃–N(SiH₃)₂", "ωB97M-V": 27.7, "PBE0-D3(BJ)": 34.1, "r²SCAN-D4": 26.4, "LC-ωPBE-D3(BJ)": 30.0, "ωB97M-V in C-PCM": 40.1}], "agreement": {"margin": 4.0, "all methods": {"on_each_member's_sign": {"agree": 2, "disagree": 0}, "on_each_pair's_order": {"agree": 0, "disagree": 0, "too_close_to_tell": 1}}, "PBE0-D3(BJ) against ωB97M-V": {"on_each_member's_sign": {"agree": 2, "disagree": 0}, "on_each_pair's_order": {"agree": 0, "disagree": 0, "too_close_to_tell": 1}, "mean_difference": 4.95, "mean_absolute_difference_as_percent_of_the_mean_size": 16.9, "mean_absolute_difference_in_changes_between_members_as_percent_of_their_mean_size": null}, "r²SCAN-D4 against ωB97M-V": {"on_each_member's_sign": {"agree": 2, "disagree": 0}, "on_each_pair's_order": {"agree": 0, "disagree": 0, "too_close_to_tell": 1}, "mean_difference": -3.35, "mean_absolute_difference_as_percent_of_the_mean_size": 11.5, "mean_absolute_difference_in_changes_between_members_as_percent_of_their_mean_size": null}, "LC-ωPBE-D3(BJ) against ωB97M-V": {"on_each_member's_sign": {"agree": 2, "disagree": 0}, "on_each_pair's_order": {"agree": 0, "disagree": 0, "too_close_to_tell": 1}, "mean_difference": 2.25, "mean_absolute_difference_as_percent_of_the_mean_size": 7.7, "mean_absolute_difference_in_changes_between_members_as_percent_of_their_mean_size": null}, "ωB97M-V in C-PCM against ωB97M-V": {"on_each_member's_sign": {"agree": 2, "disagree": 0}, "on_each_pair's_order": {"agree": 0, "disagree": 0, "too_close_to_tell": 1}, "mean_difference": 14.4, "mean_absolute_difference_as_percent_of_the_mean_size": 49.1, "mean_absolute_difference_in_changes_between_members_as_percent_of_their_mean_size": null}}}]}